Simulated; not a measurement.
{"formula": "Ra2YNbO6", "space_group": "Fm-3m", "property": "band gap", "method": {"name": "HSE06, without phonons or spin–orbit coupling, but for the values that name the coupling", "program": "dft"}, "notes": ["The change that spin–orbit coupling makes to the gap is from HSE06 made self-consistent with it.", "The remaining notes are on the crystal's structure and ground state.", "Nearly all the compounds of Ra from which the hull is built are copies of like elements' compounds, so a missing competing phase is likelier than usual."], "structure": {"cell": {"a": 8.541}, "sites": [["Ra", "8c", 0.25, 0.25, 0.25], ["Y", "4a", 0, 0, 0], ["Nb", "4b", 0.5, 0.5, 0.5], ["O", "24e", 0.2649, 0, 0]], "relaxed_in": "r²SCAN", "starting_structure": "a guess, made by putting other elements into another crystal's structure, with its cell estimated from like compounds, by learned potentials and a fit to DFT's volumes"}, "values": {"band_gap_eV": 4.48, "gap_type": "indirect, but nearly direct", "valence_top_at": "Γ", "conduction_bottom_at": "X", "least_direct_gap_eV": 4.5, "least_direct_gap_at": "X", "band_gap_with_spin_orbit_eV": 4.48, "least_direct_gap_with_spin_orbit_eV": 4.5}, "ground_state": {"method": "r²SCAN", "program": "dft", "energy_above_hull_meV_per_atom": 0, "band_gap_eV": 3.49, "band_gap_with_spin_orbit_eV": 3.49, "magnetic_order": "none"}, "notes_on_the_results": {"on_the_method": {"known_error": "In our tests on 35 oxides of early transition metals to which it gave over 4 eV, HSE06's gap was always wider than the measured one, mostly an edge of absorption, by 1.0 eV on average."}}, "run_times": {"this_property": ["HSE06 single point with band energies, 2 runs (10 atoms, 3×3×3 k-mesh): 7 s (bands at 3 k-points) and 9 s (bands at 1 k-point) on 16 vCPUs.", "HSE06+SOC single point with band energies (10 atoms, 3×3×3 k-mesh, bands at 1 k-point): 2.2 min on 32 vCPUs (Intel Xeon).", "Together these used 76 vCPU-minutes."]}}